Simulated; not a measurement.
{"series": "added HX (2.7 per nm², or 4/3 for each (1×1) cell of the unreconstructed face), on β-Si₃N₄(0001) with 6.0 NH₂ and 6.0 NH per nm²", "what_changes": "the halogen X", "about": "These values are gathered from the members' own records, and the series may have further members that aren't given here. A pair of members is compared in the methods that have both. The methods disagree on it if two put it in opposite orders, each by more than any stated margin, and it's otherwise too close to tell if one is within that margin. Signs are counted likewise. A percentage is null where the mean size is within the margin. Agreement between methods doesn't show that they're right.", "quantities": [{"quantity": "the mean energy of HX(g) → HX(surface, split or whole), in eV", "methods_and_checks": ["r²SCAN+rVV10, on the lowest structures that a search on learned potentials and DFT's relaxations found. A mean or a change counts from the starting surface. RPBE, rev-vdW-DF2 and HSE06 are single points on the r²SCAN+rVV10 structures and lattice, and of those only rev-vdW-DF2 has dispersion. The cell keeps the untreated lattice, so a modified layer can be strained. Energies have no zero-point, thermal or spin–orbit terms, and none is a barrier. These values haven't been checked against measurements."], "members": [{"member": "F", "note": "The added atoms lie on the surface, and break none of its back bonds. Still whole: 0 of the 4 HF. Formed, and still on the surface: 4 NH₃.", "r²SCAN+rVV10": -1.46, "RPBE": -1.21, "rev-vdW-DF2": -1.33, "HSE06": -1.29}, {"member": "Cl", "note": "The added atoms lie on the surface, and break none of its back bonds. Still whole: 0 of the 4 HCl. Formed, and still on the surface: 2 NH₃ (2 bonded to an atom of the surface) and 1 NH₄⁺.", "r²SCAN+rVV10": -1.21, "RPBE": -0.78, "rev-vdW-DF2": -1.13, "HSE06": -1.02}], "agreement": {"margin": 0.03, "all methods": {"on_each_member's_sign": {"agree": 2, "disagree": 0}, "on_each_pair's_order": {"agree": 1, "disagree": 0}}, "RPBE against r²SCAN+rVV10": {"on_each_member's_sign": {"agree": 2, "disagree": 0}, "on_each_pair's_order": {"agree": 1, "disagree": 0}, "mean_difference": 0.34, "mean_absolute_difference_as_percent_of_the_mean_size": 25.5, "mean_absolute_difference_in_changes_between_members_as_percent_of_their_mean_size": 72.0}, "rev-vdW-DF2 against r²SCAN+rVV10": {"on_each_member's_sign": {"agree": 2, "disagree": 0}, "on_each_pair's_order": {"agree": 1, "disagree": 0}, "mean_difference": 0.105, "mean_absolute_difference_as_percent_of_the_mean_size": 7.9, "mean_absolute_difference_in_changes_between_members_as_percent_of_their_mean_size": 20.0}, "HSE06 against r²SCAN+rVV10": {"on_each_member's_sign": {"agree": 2, "disagree": 0}, "on_each_pair's_order": {"agree": 1, "disagree": 0}, "mean_difference": 0.18, "mean_absolute_difference_as_percent_of_the_mean_size": 13.5, "mean_absolute_difference_in_changes_between_members_as_percent_of_their_mean_size": 8.0}}}, {"quantity": "the rise of the vacuum level over the slab's inside, in eV", "methods_and_checks": ["r²SCAN+rVV10, on the lowest structures that a search on learned potentials and DFT's relaxations found. A mean or a change counts from the starting surface. RPBE, rev-vdW-DF2 and HSE06 are single points on the r²SCAN+rVV10 structures and lattice, and of those only rev-vdW-DF2 has dispersion. The cell keeps the untreated lattice, so a modified layer can be strained. Energies have no zero-point, thermal or spin–orbit terms, and none is a barrier. These values haven't been checked against measurements."], "members": [{"member": "F", "r²SCAN+rVV10": 0.39, "RPBE": 0.38, "rev-vdW-DF2": 0.37, "HSE06": 0.42}, {"member": "Cl", "r²SCAN+rVV10": 1.3, "RPBE": 1.29, "rev-vdW-DF2": 1.25, "HSE06": 1.33}], "agreement": {"margin": 0.03, "all methods": {"on_each_member's_sign": {"agree": 2, "disagree": 0}, "on_each_pair's_order": {"agree": 1, "disagree": 0}}, "RPBE against r²SCAN+rVV10": {"on_each_member's_sign": {"agree": 2, "disagree": 0}, "on_each_pair's_order": {"agree": 1, "disagree": 0}, "mean_difference": -0.01, "mean_absolute_difference_as_percent_of_the_mean_size": 1.2, "mean_absolute_difference_in_changes_between_members_as_percent_of_their_mean_size": 0.0}, "rev-vdW-DF2 against r²SCAN+rVV10": {"on_each_member's_sign": {"agree": 2, "disagree": 0}, "on_each_pair's_order": {"agree": 1, "disagree": 0}, "mean_difference": -0.035, "mean_absolute_difference_as_percent_of_the_mean_size": 4.1, "mean_absolute_difference_in_changes_between_members_as_percent_of_their_mean_size": 3.3}, "HSE06 against r²SCAN+rVV10": {"on_each_member's_sign": {"agree": 2, "disagree": 0}, "on_each_pair's_order": {"agree": 1, "disagree": 0}, "mean_difference": 0.03, "mean_absolute_difference_as_percent_of_the_mean_size": 3.6, "mean_absolute_difference_in_changes_between_members_as_percent_of_their_mean_size": 0.0}}}, {"quantity": "the energy to take off NH₃(g), in eV", "methods_and_checks": ["r²SCAN+rVV10. Each value is one local removal from the lowest structure that a search found, with ligands from within 5 Å. What stays behind was only relaxed, so a value is an upper bound, and can jump by several eV between members with the atom that was within reach and how well its hole heals. All the methods share those structures, so their agreement doesn't make such a jump a trend in etching. None has been checked against a measurement. RPBE, rev-vdW-DF2 and HSE06 are single points on the r²SCAN+rVV10 structures and lattice, and of those only rev-vdW-DF2 has dispersion. The cell keeps the untreated lattice, so a modified layer can be strained. Energies have no zero-point, thermal or spin–orbit terms, and none is a barrier."], "members": [{"member": "F", "note": "Bonds cut: none. It had 3 of its 3 ligands already.", "r²SCAN+rVV10": 0.47, "RPBE": 0.06, "rev-vdW-DF2": 0.41, "HSE06": 0.25}, {"member": "Cl", "note": "Bonds cut: 1 Si–N. It had 3 of its 3 ligands already.", "r²SCAN+rVV10": 1.13, "RPBE": 0.65, "rev-vdW-DF2": 1.08, "HSE06": 1.0}], "agreement": {"margin": 0.03, "all methods": {"on_each_member's_sign": {"agree": 2, "disagree": 0}, "on_each_pair's_order": {"agree": 1, "disagree": 0}}, "RPBE against r²SCAN+rVV10": {"on_each_member's_sign": {"agree": 2, "disagree": 0}, "on_each_pair's_order": {"agree": 1, "disagree": 0}, "mean_difference": -0.445, "mean_absolute_difference_as_percent_of_the_mean_size": 55.6, "mean_absolute_difference_in_changes_between_members_as_percent_of_their_mean_size": 10.6}, "rev-vdW-DF2 against r²SCAN+rVV10": {"on_each_member's_sign": {"agree": 2, "disagree": 0}, "on_each_pair's_order": {"agree": 1, "disagree": 0}, "mean_difference": -0.055, "mean_absolute_difference_as_percent_of_the_mean_size": 6.9, "mean_absolute_difference_in_changes_between_members_as_percent_of_their_mean_size": 1.5}, "HSE06 against r²SCAN+rVV10": {"on_each_member's_sign": {"agree": 2, "disagree": 0}, "on_each_pair's_order": {"agree": 1, "disagree": 0}, "mean_difference": -0.175, "mean_absolute_difference_as_percent_of_the_mean_size": 21.9, "mean_absolute_difference_in_changes_between_members_as_percent_of_their_mean_size": 13.6}}}]}